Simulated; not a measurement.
{"formula": "K2CrP2S7", "space_group": "C2/m", "property": "altermagnetism and spin splitting", "method": {"name": "r²SCAN+rVV10", "program": "dft", "known_error": "Its classing of a given order agreed with a second analysis for all 137 antiferromagnets in our tests, so it is as sure as the calculated order and structure."}, "notes": ["In the calculated order, spins are parallel out to 3.64 Å, and opposed in all of the Cr–Cr pairs at 6.58 Å and in half at 7.28 Å. The real crystal's pattern can be another.", "The remaining notes are on the crystal's structure and ground state.", "Without a U, the gap in r²SCAN+rVV10 of a compound with moments on an open d shell can be several times too narrow.", "r²SCAN+rVV10 can choose the wrong magnetic order, or give one to a crystal that really has none."], "values": {"is_altermagnet": false, "largest_spin_moment_within_a_sphere_μB": 2.73}, "structure": {"cell": {"a": 14.263, "b": 10.22, "c": 8.447, "beta": 109.52}, "sites": [["K", "8j", 0.1695, 0.2236, 0.6657], ["Cr", "4g", 0, 0.3221, 0], ["P", "4i", 0.0593, 0, 0.9409], ["P", "4i", 0.3916, 0, 0.6875], ["S", "4i", 0.0064, 0, 0.6925], ["S", "4i", 0.2658, 0, 0.4927], ["S", "4i", 0.3748, 0, 0.9286], ["S", "8j", 0.03, 0.3309, 0.2967], ["S", "8j", 0.136, 0.1676, 0.0387]], "relaxed_in": "r²SCAN+rVV10", "starting_structure": "a guess, made by putting other elements into another crystal's structure, and relaxing or resizing it with learned potentials"}, "ground_state": {"method": "r²SCAN+rVV10", "program": "dft", "energy_above_hull_meV_per_atom": 0, "magnetic_order": "antiferromagnetic"}, "notes_on_the_results": {"notes": ["It isn't an altermagnet, since a translation takes one spin's atoms to the other's, which makes the two spins' bands the same at every k-point. None of the orders that were searched is one."]}}